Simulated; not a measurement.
{"material": "Fm-3m MgS(100) on Pna2₁ BiInO₃(110)", "family": "junctions of semiconductors and insulators", "design": {"substrate": "BiInO3", "film": "MgS", "fit": 1}, "method": "One abrupt interface between two stoichiometric slabs in vacuum, at 0 K, with the film strained to the substrate. Indices are on the axes of each space group's standard setting. Each crystal was relaxed beforehand in r²SCAN+rVV10 in VASP. The learned potential PET-MAD ranked its faces and endings, and with D3 chose the arrangement, and but for magnetic metals and some other magnets set the film's thinning and inner displacements and each slab's far face, which DFT holds as they are. r²SCAN+rVV10 in our DFT code (PAW, 480 eV, dipole correction) relaxed up to 6 Å on each side of the interface, and the same atoms of each slab alone, for up to three pairs of endings. The values are those of the pair with the highest work of separation less the cost of its two cuts, which is the potential's less what the bare slabs gain in DFT. Band edges are those of the unstrained bulk crystals in HSE06, plus any spin–orbit shift, lined up by the atoms' potentials in each slab's middle, and followed to the interface along any field there. The spin–orbit shifts of BiInO₃ are HSE06's own, on that build. They're how far the whole zone's edges move, against the mean potential, when the coupling is turned on.", "check_against_measurements": {"summary": "The valence offsets were compared with published measurements on 103 pairs, whatever face was measured, and the conduction offsets on 40, many of them derived from measured gaps. They were 0.91 and 0.93 eV off (root mean square). Half of the valence offsets were within 0.38 eV, but 19 missed by over 1 eV, and the worst by 3.9 eV. Sorted afterwards, those with a face that is said to be made neutral by a partly filled plane, or with a warning of a field, did no better than predicting no change, and those with a gap of over 6 eV were about 1.2 eV off. The work and the dipole are unchecked. About a fifth of the library was added after this comparison: most of its magnets, ordered alloys and semimetals, every crystal of over 24 atoms, and those with Pr, Nd or a noble gas.", "properties": {"valence offset": {"bar": "missed, with a mean error in a change of 0.92 eV, against a bar of 0.35 and 1.76 for predicting no change", "least_change_taken_as_resolved": "0.95 eV"}, "conduction offset": {"bar": "missed, with a mean error in a change of 0.70 eV, against a bar of 0.35 and 1.42 for predicting no change", "least_change_taken_as_resolved": "0.95 eV"}}}, "known_limit": "Our DFT code often warns that a k-mesh, which is shifted off Γ, lacks the crystal's symmetry. For 107 bulk crystals with that warning, the HSE06 gaps were within 0.1 eV of VASP's. Its effect on the slabs is untested.", "warnings": ["Nothing tests how far the two crystals would react in time, or whether this interface could be grown. Other faces, endings or oxygen contents can give very different values."], "caution": "Some of these results are doubtful; see the notes after them.", "substrate": {"formula": "BiInO3", "space_group": "Pna2_1", "lattice_lengths_A": [5.972, 5.618, 8.322], "face": "(110)", "cells_in_the_ending": 1, "outer_planes_before_relaxing": "Bi₂O₂, O₂ at 1.4 Å, O₂ at 1.7 Å, In₄O at 2.1 Å (the cut goes through a plane of Bi₄O₄, and leaves it partly filled, with Bi₂O₂)", "on_the_relaxed_bare_face": "each element's outermost atom lies at a depth of 0.0 Å for O, 0.3 Å for Bi and 1.9 Å for In", "hse06_gap_eV": 3.68, "r2scan_rvv10_gap_without_spin_orbit_coupling_eV": 3.42, "spin_orbit_coupling_included": true, "bare_ionisation_energy_eV": 6.25, "bare_electron_affinity_eV": 2.57}, "film": {"formula": "MgS", "space_group": "Fm-3m", "lattice_lengths_A": [5.18, 5.18, 5.18], "face": "(100)", "cells_in_the_ending": 1, "outer_planes_before_relaxing": "MgS, MgS at 2.6 Å", "on_the_relaxed_bare_face": "each element's outermost atom lies at a depth of 0.0 Å for S and 0.2 Å for Mg", "note": "The lattice lengths are the unstrained crystal's, and the bare levels the strained film's.", "hse06_gap_eV": 3.83, "r2scan_rvv10_gap_without_spin_orbit_coupling_eV": 3.46, "spin_orbit_coupling_included": false, "bare_ionisation_energy_eV": 5.99, "bare_electron_affinity_eV": 2.16}, "fit": "5 cells of MgS(100) on 1 of BiInO₃(110), with [031] along [1-10], in 68.2 Å² and 170 atoms; the film is strained by +1.6% and +0.1% in the plane and −0.3% along its normal", "values": {"valence_offset_eV": 0.63, "conduction_offset_eV": 0.79, "work_of_separation_J_per_m2": 0.77, "shortest_distance_across_A": 1.97, "interface_dipole_eV": 0.37, "alignment": "staggered (type II), with the lower conduction edge in BiInO₃ and the higher valence edge in MgS"}, "standard_errors": {}, "definitions": {"valence_offset_eV": "The film's valence edge less the substrate's.", "conduction_offset_eV": "The film's conduction edge less the substrate's.", "work_of_separation_J_per_m2": "The energy to part the interface into two relaxed slabs, with the film still strained.", "shortest_distance_across_A": "The shortest distance between an atom of the substrate and one of the film.", "interface_dipole_eV": "How far joining raises the film's levels against the substrate's, from where a common vacuum level puts them."}, "search": ["the learned potential PET-MAD, with D3's dispersion, relaxed 48 placings of 3 pairs of endings, and has a work of separation of 0.79 J/m² for this one", "BiInO₃ ends, before relaxing and in one cell of its face, in Bi₂O₂, O₂ at 1.4 Å, O₂ at 1.7 Å, In₄O at 2.1 Å (the cut goes through a plane of Bi₄O₄, and leaves it partly filled, with Bi₂O₂)", "MgS ends, before relaxing and in one cell of its face, in MgS, MgS at 2.6 Å"], "other_endings": ["in the same DFT with BiInO₃ ending in another arrangement of the same planes, which ranks 0.07 J/m² behind: valence offset +0.65 eV, conduction offset +0.80 eV, dipole +0.70 eV and work of separation 0.59 J/m², with a bare ionisation energy of 5.93 eV for BiInO₃ and Mg–O nearest across (its joined cell's furthest atom, of O, moved 0.61 Å)", "in the same DFT with BiInO₃ ending in BiO₂, Bi at 0.5 Å, O₂ at 1.6 Å, O₂ at 1.9 Å (the cut goes through a plane of Bi₂O₄, and leaves it partly filled, with BiO₂), which ranks 0.13 J/m² behind: valence offset +0.89 eV, conduction offset +1.04 eV, dipole +0.73 eV and work of separation 0.55 J/m², with a bare ionisation energy of 6.15 eV for BiInO₃ and Mg–O nearest across (its joined cell's furthest atom, of O, moved 0.67 Å)"], "bonding": "shortest distance across 1.97 Å (Mg–O, the film's atom first); contacts within 1.17 times their covalent radii and 0.7 Å of both atoms' shortest: Mg–O 2.9 per nm² at 1.97–2.04 Å, S–Bi 1.5 per nm² at 2.77 Å, Mg–Bi 1.5 per nm² at 3.27 Å", "structure": {"cell_A": [[8.199, 0.0, 0.0], [0.0, 8.322, 0.0], [0.0, 0.0, 51.2]], "symbols": "O O Bi Bi O O O O In In In In O O O O Bi Bi O O O O Bi Bi O O O O In In In In O O O O Bi Bi O O O O Bi Bi O O O O In In In In O O O O Bi Bi O O O O Bi Bi O O O O In In In In O O O O Bi Bi O O O O Bi Bi O O O O In In In In O O O O Bi Bi O O Mg S Mg S Mg S Mg S Mg S Mg S Mg S Mg S Mg S Mg S Mg S Mg S Mg S Mg S Mg S Mg S Mg S Mg S Mg S Mg S Mg S Mg S Mg S Mg S Mg S Mg S Mg S Mg S Mg S Mg S Mg S Mg S Mg S Mg S Mg S", "substrate_atoms": 100, "positions_from_the_learned_potential_A": [[2.92, 5.25, 6.59], [8.0, 5.93, 6.52], [0.98, 4.32, 6.81], [4.97, 4.27, 6.83], [5.21, 6.03, 7.9], [6.96, 3.77, 7.9], [5.2, 1.1, 8.27], [2.43, 8.14, 8.37], [3.12, 6.22, 8.45], [7.14, 1.85, 8.64], [7.25, 6.09, 8.47], [3.21, 1.72, 8.62], [3.89, 3.71, 8.62], [1.15, 5.23, 8.83], [7.47, 8.07, 9.19], [1.05, 1.97, 9.2], [1.21, 0.0, 10.3], [5.32, 8.3, 10.34], [6.74, 5.41, 10.52], [6.38, 1.95, 10.65], [3.67, 6.05, 10.53], [3.42, 1.2, 10.69], [4.83, 4.21, 10.76], [0.74, 4.13, 10.86], [0.91, 6.07, 11.9], [2.69, 3.87, 11.96], [0.85, 1.2, 12.23], [6.38, 8.03, 12.36], [7.02, 6.02, 12.64], [2.92, 1.86, 12.64], [2.93, 6.02, 12.64], [7.02, 1.86, 12.64], [7.67, 3.87, 12.92], [4.99, 5.37, 13.05], [3.16, 8.03, 13.3], [4.95, 1.94, 13.36], [5.1, 8.31, 14.44], [1.01, 8.31, 14.45], [2.39, 5.37, 14.64], [2.08, 1.94, 14.67], [7.62, 6.1, 14.71], [7.3, 1.2, 14.73], [0.49, 4.15, 14.92], [4.6, 4.15, 14.93], [4.75, 6.1, 16.01], [6.54, 3.87, 16.08], [4.7, 1.2, 16.33], [2.03, 8.03, 16.46], [2.67, 6.02, 16.73], [6.77, 1.86, 16.73], [6.78, 6.02, 16.73], [2.67, 1.86, 16.74], [3.32, 3.87, 17.01], [0.64, 5.37, 17.14], [7.01, 8.03, 17.39], [0.6, 1.94, 17.45], [0.75, 8.31, 18.53], [4.86, 8.31, 18.55], [6.24, 5.37, 18.73], [5.93, 1.94, 18.76], [3.27, 6.1, 18.8], [2.95, 1.2, 18.83], [4.34, 4.15, 19.01], [0.25, 4.15, 19.03], [0.4, 6.1, 20.11], [2.19, 3.87, 20.17], [0.35, 1.2, 20.42], [5.88, 8.03, 20.55], [6.52, 6.02, 20.82], [2.42, 1.86, 20.83], [2.43, 6.02, 20.83], [6.52, 1.86, 20.83], [7.17, 3.87, 21.1], [4.49, 5.37, 21.23], [2.65, 8.03, 21.5], [4.44, 1.91, 21.55], [4.61, 8.31, 22.6], [0.53, 0.05, 22.67], [1.92, 5.35, 22.78], [1.63, 1.91, 22.91], [7.16, 6.1, 22.83], [6.79, 1.25, 22.93], [0.02, 4.15, 23.12], [4.1, 4.13, 23.18], [4.27, 6.09, 24.31], [6.06, 3.9, 24.28], [4.18, 1.2, 24.53], [1.58, 7.92, 24.75], [2.13, 5.87, 24.87], [6.29, 1.93, 24.96], [6.37, 5.98, 24.83], [2.19, 1.99, 25.04], [2.83, 3.92, 25.09], [0.14, 5.36, 25.25], [6.48, 7.95, 25.48], [0.12, 1.82, 25.56], [0.31, 8.28, 26.55], [4.36, 8.32, 26.5], [5.41, 1.78, 26.89], [2.38, 0.96, 26.99], [2.32, 0.72, 44.5], [3.14, 3.21, 44.68], [3.14, 3.22, 42.08], [5.6, 2.38, 42.0], [3.96, 5.71, 39.45], [3.14, 3.22, 39.45], [3.14, 3.22, 36.87], [0.68, 4.05, 36.87], [3.96, 5.71, 34.29], [3.14, 3.22, 34.29], [3.16, 3.2, 31.67], [3.97, 5.72, 31.77], [3.96, 5.64, 29.32], [3.13, 3.31, 29.12], [3.96, 5.71, 44.5], [4.78, 8.21, 44.68], [4.78, 8.21, 42.08], [7.24, 7.37, 42.0], [5.6, 2.38, 39.45], [4.78, 8.21, 39.45], [4.78, 8.21, 36.87], [2.32, 0.72, 36.87], [5.6, 2.38, 34.29], [4.78, 8.21, 34.29], [4.76, 8.26, 31.75], [5.6, 2.37, 31.66], [5.58, 2.43, 28.74], [4.79, 8.09, 29.2], [7.24, 7.38, 44.5], [8.06, 1.55, 44.68], [8.06, 1.55, 42.08], [2.32, 0.72, 42.0], [0.68, 4.05, 39.45], [8.06, 1.55, 39.45], [8.06, 1.55, 36.87], [5.6, 2.38, 36.87], [0.68, 4.05, 34.29], [8.06, 1.55, 34.29], [8.04, 1.56, 31.68], [0.67, 4.05, 31.7], [0.68, 4.08, 29.17], [8.02, 1.52, 29.08], [0.68, 4.05, 44.5], [1.5, 6.54, 44.68], [1.5, 6.54, 42.08], [3.96, 5.71, 42.0], [2.32, 0.72, 39.45], [1.5, 6.54, 39.45], [1.5, 6.54, 36.87], [7.24, 7.38, 36.87], [2.32, 0.72, 34.29], [1.5, 6.54, 34.29], [1.52, 6.56, 31.68], [2.3, 0.72, 31.68], [2.32, 0.93, 29.04], [1.52, 6.54, 29.03], [5.6, 2.38, 44.5], [6.42, 4.88, 44.68], [6.42, 4.88, 42.08], [0.68, 4.04, 42.0], [7.24, 7.38, 39.45], [6.42, 4.88, 39.45], [6.42, 4.88, 36.87], [3.96, 5.71, 36.87], [7.24, 7.38, 34.29], [6.42, 4.88, 34.29], [6.41, 4.82, 31.66], [7.24, 7.35, 31.78], [7.25, 7.28, 29.39], [6.43, 4.92, 28.95]], "relaxed_positions_A": [[2.92, 5.25, 6.59], [8.0, 5.93, 6.52], [0.98, 4.32, 6.81], [4.97, 4.27, 6.83], [5.21, 6.03, 7.9], [6.96, 3.77, 7.9], [5.2, 1.1, 8.27], [2.43, 8.14, 8.37], [3.12, 6.22, 8.45], [7.14, 1.85, 8.64], [7.25, 6.09, 8.47], [3.21, 1.72, 8.62], [3.89, 3.71, 8.62], [1.15, 5.23, 8.83], [7.47, 8.07, 9.19], [1.05, 1.97, 9.2], [1.21, 0.0, 10.3], [5.32, 8.3, 10.34], [6.74, 5.41, 10.52], [6.38, 1.95, 10.65], [3.67, 6.05, 10.53], [3.42, 1.2, 10.69], [4.83, 4.21, 10.76], [0.74, 4.13, 10.86], [0.91, 6.07, 11.9], [2.69, 3.87, 11.96], [0.85, 1.2, 12.23], [6.38, 8.03, 12.36], [7.02, 6.02, 12.64], [2.92, 1.86, 12.64], [2.93, 6.02, 12.64], [7.02, 1.86, 12.64], [7.67, 3.87, 12.92], [4.99, 5.37, 13.05], [3.16, 8.03, 13.3], [4.95, 1.94, 13.36], [5.1, 8.31, 14.44], [1.01, 8.31, 14.45], [2.39, 5.37, 14.64], [2.08, 1.94, 14.67], [7.62, 6.1, 14.71], [7.3, 1.2, 14.73], [0.49, 4.15, 14.92], [4.6, 4.15, 14.93], [4.75, 6.1, 16.01], [6.54, 3.87, 16.08], [4.7, 1.2, 16.33], [2.03, 8.03, 16.46], [2.67, 6.02, 16.73], [6.77, 1.86, 16.73], [6.78, 6.02, 16.73], [2.67, 1.86, 16.74], [3.32, 3.87, 17.01], [0.64, 5.37, 17.14], [7.01, 8.03, 17.39], [0.6, 1.94, 17.45], [0.75, 8.31, 18.53], [4.86, 8.31, 18.55], [6.24, 5.37, 18.73], [5.93, 1.94, 18.76], [3.27, 6.1, 18.8], [2.95, 1.2, 18.83], [4.34, 4.15, 19.01], [0.25, 4.15, 19.03], [0.4, 6.1, 20.11], [2.19, 3.87, 20.17], [0.35, 1.2, 20.42], [5.88, 8.03, 20.55], [6.52, 6.02, 20.82], [2.42, 1.86, 20.83], [2.43, 6.02, 20.83], [6.52, 1.86, 20.83], [7.17, 3.87, 21.1], [4.49, 5.37, 21.23], [2.65, 8.04, 21.49], [4.44, 1.91, 21.55], [4.6, 8.31, 22.59], [0.52, 0.05, 22.66], [1.91, 5.35, 22.78], [1.63, 1.91, 22.9], [7.15, 6.09, 22.83], [6.79, 1.24, 22.93], [0.02, 4.15, 23.11], [4.1, 4.13, 23.18], [4.27, 6.07, 24.31], [6.05, 3.9, 24.28], [4.17, 1.19, 24.54], [1.57, 7.93, 24.74], [2.13, 5.87, 24.86], [6.29, 1.92, 24.95], [6.37, 5.97, 24.81], [2.19, 1.98, 25.03], [2.83, 3.92, 25.08], [0.14, 5.37, 25.25], [6.48, 7.95, 25.47], [0.12, 1.81, 25.56], [0.31, 8.27, 26.53], [4.35, 8.32, 26.49], [5.42, 1.77, 26.88], [2.39, 0.95, 27.0], [2.32, 0.72, 44.53], [3.14, 3.21, 44.71], [3.14, 3.21, 42.11], [5.6, 2.38, 42.03], [3.96, 5.71, 39.48], [3.14, 3.21, 39.48], [3.14, 3.21, 36.9], [0.68, 4.05, 36.9], [3.96, 5.71, 34.31], [3.14, 3.21, 34.31], [3.16, 3.2, 31.68], [3.98, 5.72, 31.79], [3.96, 5.65, 29.34], [3.14, 3.31, 29.13], [3.96, 5.71, 44.53], [4.78, 8.2, 44.71], [4.78, 8.21, 42.11], [7.24, 7.37, 42.03], [5.6, 2.38, 39.48], [4.78, 8.21, 39.48], [4.78, 8.21, 36.9], [2.32, 0.72, 36.9], [5.6, 2.38, 34.31], [4.78, 8.21, 34.31], [4.76, 8.26, 31.77], [5.6, 2.38, 31.69], [5.59, 2.43, 28.73], [4.79, 8.09, 29.22], [7.24, 7.37, 44.53], [8.06, 1.55, 44.71], [8.06, 1.55, 42.11], [2.32, 0.71, 42.03], [0.68, 4.05, 39.48], [8.06, 1.55, 39.48], [8.06, 1.55, 36.9], [5.6, 2.38, 36.9], [0.68, 4.05, 34.31], [8.06, 1.55, 34.31], [8.04, 1.56, 31.7], [0.67, 4.06, 31.72], [0.68, 4.08, 29.19], [8.02, 1.53, 29.1], [0.68, 4.05, 44.53], [1.5, 6.54, 44.71], [1.5, 6.54, 42.11], [3.96, 5.71, 42.03], [2.32, 0.72, 39.48], [1.5, 6.54, 39.48], [1.5, 6.54, 36.9], [7.24, 7.38, 36.9], [2.32, 0.72, 34.31], [1.5, 6.54, 34.31], [1.52, 6.56, 31.69], [2.31, 0.72, 31.69], [2.33, 0.93, 29.04], [1.52, 6.53, 29.05], [5.6, 2.38, 44.53], [6.42, 4.87, 44.71], [6.42, 4.88, 42.11], [0.68, 4.04, 42.03], [7.24, 7.38, 39.48], [6.42, 4.88, 39.48], [6.42, 4.88, 36.9], [3.96, 5.71, 36.9], [7.24, 7.38, 34.31], [6.42, 4.88, 34.31], [6.41, 4.82, 31.68], [7.24, 7.35, 31.8], [7.25, 7.3, 29.39], [6.43, 4.92, 28.96]], "largest_force_eV_per_A": 0.052}, "notes_on_the_results": {"warnings": ["BiInO₃'s bare levels, and so the dipole, are those of its partly filled plane, and may be far from a real surface's. So may the line-up, where the crystals hardly bond.", "The comparison with measurements had no search of the whole zone, and took every spin–orbit shift from r²SCAN, so it doesn't test how the edges of BiInO₃ are found here."]}, "run_times": ["structure search with the learned potential PET-MAD and D3 (170 atoms): 506 s on 16 vCPUs (AMD EPYC).", "r²SCAN+rVV10 potentials and edges of a bulk crystal in our DFT code, 2 runs (2 to 20 atoms): 3 to 10 s each on 16 vCPUs (AMD EPYC).", "HSE06 band edges of a bulk crystal in our DFT code (20 atoms): 13 s on 60 vCPUs (AMD EPYC).", "HSE06 band edges of a bulk crystal in our DFT code (2 atoms): 4 s on 16 vCPUs (AMD EPYC).", "r²SCAN+rVV10 relaxation of a slab in our DFT code, 7 runs (70 to 170 atoms): 65 to 507 s each on 16 vCPUs (AMD EPYC, Intel Xeon).", "r²SCAN+rVV10 single point of a slab in our DFT code, 7 runs (70 to 170 atoms): 57 to 525 s each on 16 vCPUs (AMD EPYC, Intel Xeon).", "HSE06 band edges of BiInO₃, at listed points and over the zone, in our DFT code (20 atoms): 39 s on 16 vCPUs (Intel Xeon).", "HSE06 band edges of BiInO₃ over the zone, without and with spin–orbit coupling, each started from r²SCAN, in our DFT code (20 atoms): 426 s on 16 vCPUs (Intel Xeon).", "HSE06 band edges of MgS, at listed points and over the zone, in our DFT code (2 atoms): 9 s on 16 vCPUs (AMD EPYC)."]}